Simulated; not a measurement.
{"step": "SiH4* + Cl* → SiH3* + HCl*", "face": "MnP-type RhSi(011)", "method": "r²SCAN+rVV10 single points in two plane-wave PAW programs, our DFT code and VASP 6.6.1 (at 600 eV, mostly on its GW or hard potentials, with real-space projectors and from a rough start in RPBE), on a saddle and the minima on its two sides, as rev-vdW-DF2 made them from a learned potential's path. They share the slab of 96 atoms, the k-mesh and the smearing. Both values are without spin, so that they can be compared. rev-vdW-DF2 found no moment at the saddle, though r²SCAN may have a lower, magnetic state. The minima needn't be the lowest states of the reactants and products, and a star marks what is adsorbed. This tests the programs, and says nothing of the functional's own error.", "bonded": {"before": "Cl to 1 Si", "top": "Si to 1 Si; Cl to 1 Si", "after": "Si to 1 Si"}, "top_above_the_minimum_before_it_eV": {"our DFT code": 1.391, "VASP": 1.395, "difference": "0.004 eV, 0.3% of their mean size"}, "top_above_the_minimum_after_it_eV": {"our DFT code": 0.5, "VASP": 0.51, "difference": "0.010 eV, 2.0% of their mean size"}, "run_times": ["r²SCAN+rVV10 single point on a slab in our DFT code, with a search for lower electronic states, 3 runs (102 atoms): 220 to 560 s each on 16 vCPUs (Intel Xeon)."]}